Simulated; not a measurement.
{"series": "added HF (12 for each (1×1) cell), on bare (111) faces of the class: oxide", "what_changes": "the material, and with it the slab's cell and thickness", "about": "These values are gathered from the members' own records, and the series may have further members that aren't given here. A pair of members is compared in the methods that have both. The methods disagree on it if two put it in opposite orders, each by more than any stated margin, and it's otherwise too close to tell if one is within that margin. Signs are counted likewise. A percentage is null where the mean size is within the margin. Agreement between methods doesn't show that they're right.", "quantities": [{"quantity": "the mean energy of HF(g) → HF(surface, split or whole), in eV", "methods_and_checks": ["r²SCAN+rVV10, on the lowest structures that a search on learned potentials and DFT's relaxations found. A mean or a change counts from the starting surface. RPBE, rev-vdW-DF2 and HSE06 are single points on the r²SCAN+rVV10 structures and lattice, and of those only rev-vdW-DF2 has dispersion. The cell keeps the untreated lattice, so a modified layer can be strained. Energies have no zero-point, thermal or spin–orbit terms, and none is a barrier. These values haven't been checked against measurements."], "members": [{"member": "bare bixbyite In₂O₃(111), at 6.8 per nm²", "note": "Back bonds broken in the cell: 10. Added atoms that lie beneath a neighbour, other than H on N, O or a halogen: 0. Still whole: 0 of the 12 HF. Formed, and still on the surface: 5 H₂O (5 bonded to an atom of the surface).", "r²SCAN+rVV10": -1.57, "RPBE": -0.87, "rev-vdW-DF2": -1.28, "HSE06": -1.26}, {"member": "bare bixbyite Y₂O₃(111), at 6.2 per nm²", "note": "Back bonds broken in the cell: 3. Added atoms that lie beneath a neighbour, other than H on N, O or a halogen: 3. Still whole: 0 of the 12 HF. New bonds among the surface's own atoms: 2 Y–O. Formed, and still on the surface: 1 H₂O (1 bonded to an atom of the surface).", "r²SCAN+rVV10": -2.41, "RPBE": -1.69, "rev-vdW-DF2": -2.15, "HSE06": -2.1}], "agreement": {"margin": 0.03, "all methods": {"on_each_member's_sign": {"agree": 2, "disagree": 0}, "on_each_pair's_order": {"agree": 1, "disagree": 0}}, "RPBE against r²SCAN+rVV10": {"on_each_member's_sign": {"agree": 2, "disagree": 0}, "on_each_pair's_order": {"agree": 1, "disagree": 0}, "mean_difference": 0.71, "mean_absolute_difference_as_percent_of_the_mean_size": 35.7, "mean_absolute_difference_in_changes_between_members_as_percent_of_their_mean_size": 2.4}, "rev-vdW-DF2 against r²SCAN+rVV10": {"on_each_member's_sign": {"agree": 2, "disagree": 0}, "on_each_pair's_order": {"agree": 1, "disagree": 0}, "mean_difference": 0.275, "mean_absolute_difference_as_percent_of_the_mean_size": 13.8, "mean_absolute_difference_in_changes_between_members_as_percent_of_their_mean_size": 3.6}, "HSE06 against r²SCAN+rVV10": {"on_each_member's_sign": {"agree": 2, "disagree": 0}, "on_each_pair's_order": {"agree": 1, "disagree": 0}, "mean_difference": 0.31, "mean_absolute_difference_as_percent_of_the_mean_size": 15.6, "mean_absolute_difference_in_changes_between_members_as_percent_of_their_mean_size": 0.0}}}, {"quantity": "the rise of the vacuum level over the slab's inside, in eV", "methods_and_checks": ["r²SCAN+rVV10, on the lowest structures that a search on learned potentials and DFT's relaxations found. A mean or a change counts from the starting surface. RPBE, rev-vdW-DF2 and HSE06 are single points on the r²SCAN+rVV10 structures and lattice, and of those only rev-vdW-DF2 has dispersion. The cell keeps the untreated lattice, so a modified layer can be strained. Energies have no zero-point, thermal or spin–orbit terms, and none is a barrier. These values haven't been checked against measurements. A rebuilt layer's shift of levels depends on the structure that its search ended in, which all the methods share. In 76 such layers a second search moved it by a mean 22% (0.24 eV) in r²SCAN+rVV10, and by up to 2 eV, with a change of sign. It moved 78 plain overlayers' shifts by a mean 4%, and seven of those by 0.05 to 0.5 eV."], "members": [{"member": "bare bixbyite In₂O₃(111), at 6.8 per nm²", "r²SCAN+rVV10": 0.04, "RPBE": 0.08, "rev-vdW-DF2": 0.01, "HSE06": 0.12}, {"member": "bare bixbyite Y₂O₃(111), at 6.2 per nm²", "r²SCAN+rVV10": -1.18, "RPBE": -1.06, "rev-vdW-DF2": -1.17, "HSE06": -1.21}], "agreement": {"margin": 0.03, "all methods": {"on_each_member's_sign": {"agree": 1, "disagree": 0, "too_close_to_tell": 1}, "on_each_pair's_order": {"agree": 1, "disagree": 0}}, "RPBE against r²SCAN+rVV10": {"on_each_member's_sign": {"agree": 2, "disagree": 0}, "on_each_pair's_order": {"agree": 1, "disagree": 0}, "mean_difference": 0.08, "mean_absolute_difference_as_percent_of_the_mean_size": 13.1, "mean_absolute_difference_in_changes_between_members_as_percent_of_their_mean_size": 6.6}, "rev-vdW-DF2 against r²SCAN+rVV10": {"on_each_member's_sign": {"agree": 1, "disagree": 0, "too_close_to_tell": 1}, "on_each_pair's_order": {"agree": 1, "disagree": 0}, "mean_difference": -0.01, "mean_absolute_difference_as_percent_of_the_mean_size": 3.3, "mean_absolute_difference_in_changes_between_members_as_percent_of_their_mean_size": 3.3}, "HSE06 against r²SCAN+rVV10": {"on_each_member's_sign": {"agree": 2, "disagree": 0}, "on_each_pair's_order": {"agree": 1, "disagree": 0}, "mean_difference": 0.025, "mean_absolute_difference_as_percent_of_the_mean_size": 9.0, "mean_absolute_difference_in_changes_between_members_as_percent_of_their_mean_size": 9.0}}}]}